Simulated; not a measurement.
{"formula": "SrY3V4O16", "space_group": "P-4m2", "property": "orbital make-up of the electronic states", "method": {"name": "r²SCAN, with Löwdin's projections of the states", "program": "our DFT code", "known_error": "In our tests on 61 crystals, our DFT code and VASP agreed within 0.05 eV on a centre and 1 point on a share nine times in ten, but another choice of orbitals often changes a share by 10 to 60% of itself, and typically moves a centre by 0.1 eV, or by 0.3 for an early metal's d and 0.7 for a metal's p."}, "notes": ["Our DFT code projects the states on free atoms' orbitals, made orthogonal by Löwdin's method, and our own script averages over energy, so counts and shares are approximate.", "A shell's centre is the mean energy of the middle 80% of its filled states, over all its element's atoms, and its marks are the means around their 10% and 90% points. Its count includes its share of the bonds, so a formally empty shell has one too.", "What a shell has below the lowest energy that is counted, as in the 2s bands of N, O and F, is left out, so its count can be short.", "Energies are from the Fermi level, and states are counted down to −12 eV. A shell may have gaps between its marks, so its centre is a mean and needn't be a level. Weight in a distant band can pull a mark far out, and the centre too.", "Densities of states are of both spins, and are converged to about 5%, except beside narrow peaks and in dips. Those at the Fermi level are averaged over about 0.1 eV, so beside a steep edge they take in its tail.", "The rest of the states lies in shells that aren't named, such as most elements' outer s, or in no orbital, as between the atoms. Most metals' empty p shells aren't projected on, so their neighbours' counts and shares take in part of that weight.", "The empty d shell of Sr is projected on for the shares, and not for the counts.", "The d shells of Sr and Y are wide enough to take in part of the neighbours' states, so their weight in the filled states and at the Fermi level can be too high.", "The remaining notes are on the crystal's structure and ground state.", "Without a U, r²SCAN can turn an insulating oxide or halide with moments into a metal.", "r²SCAN can give a metal moments that are too large, or that the real one lacks, and can choose the wrong order."], "caution": "The crystal's structure or ground state is in some doubt; see the notes after the results.", "structure": {"cell": {"a": 7.226, "c": 6.35}, "sites": [["Sr", "1a", 0, 0, 0], ["Y", "1c", 0.5, 0.5, 0.5], ["Y", "2g", 0, 0.5, 0.2437], ["V", "1b", 0.5, 0.5, 0], ["V", "1d", 0, 0, 0.5], ["V", "2g", 0, 0.5, 0.7422], ["O", "4j", 0.1908, 0, 0.6586], ["O", "4j", 0.3252, 0, 0.0819], ["O", "4k", 0.1851, 0.5, 0.5703], ["O", "4k", 0.3174, 0.5, 0.1717]], "relaxed_in": "r²SCAN", "starting_structure": "a guess, made by putting other elements into another crystal's structure, and relaxing or resizing it with learned potentials"}, "values": {"filled_shells": {"Y 4d": {"electrons_per_atom": 1.1, "centre_eV": -2.49, "lower_mark_eV": -3.6, "upper_mark_eV": -0.9}, "V 3d": {"electrons_per_atom": 2.9, "centre_eV": -2.93, "lower_mark_eV": -3.7, "upper_mark_eV": -1.9}, "O 2p": {"electrons_per_atom": 4.8, "centre_eV": -1.87, "lower_mark_eV": -3.5, "upper_mark_eV": -0.4}}, "states_at_the_fermi_level_per_eV_per_atom": 0.33, "mean_states_per_eV_per_atom_in_ranges_from_the_fermi_level": {"−1.5 to 0 eV": 0.93, "−0.3 to 0 eV": 0.62, "0 to 0.3 eV": 0.14, "0 to 1.5 eV": 0.028}, "shares_at_the_fermi_level_percent": {"O 2p": 98, "the rest": 1}, "states_at_the_fermi_level_per_eV_per_atom_of_its_element": {"Sr 4d": 0.017, "Y 4d": 0.01, "V 3d": 0.006, "O 2p": 0.49}}, "ground_state": {"method": "r²SCAN", "program": "our DFT code", "energy_above_hull_meV_per_atom": 81, "magnetic_order": "ferromagnetic", "kind_of_order_is_decided_in_this_method": false}, "notes_on_the_results": {"notes": ["Within 1.5 eV of the Fermi level the density of states, per eV and atom and averaged over about 0.1 eV, is highest (1.19) at −1.00 eV. Within 1.5 eV of the Fermi level it is lowest (0.000) at the upper end of that range.", "The remaining notes are on the crystal's structure and ground state.", "The magnetic order is undecided, since the lowest states are too close to rank with confidence.", "The ground state's Fermi level lies about 0.2 eV below a gap of about 3.3 eV, with 1 hole between them for every 24 atoms. A functional without exact exchange, or a high symmetry, can spread out a carrier that the real crystal traps."]}, "run_times": {"this_property": ["Our DFT code, r²SCAN single point with density of states, 2 runs (24 atoms, 150 k-points, 891-point k-mesh for the density of states, spin-polarised): 2.0 to 2.1 min each on 16 vCPUs (AMD EPYC).", "Of these, the runs added for the analysis of the shells (methods run: r²SCAN) used 33 vCPU-minutes.", "Of these, the runs added for the analysis of the Fermi level (methods run: r²SCAN) used 32 vCPU-minutes.", "A calculation may also rest on runs that weren't added for it."]}}